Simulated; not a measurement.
{"film": "amorphous In–Zn oxide (In:Zn = 1:1)", "defect": "one F in place of an O", "series": "F atoms in place of O in amorphous In–Zn oxide (In:Zn = 1:1), from site to site", "method": "Plane-wave PAW DFT in our DFT code, at the one k-point (¼, ¼, ¼) and at the film's own fixed lattice. r²SCAN found the structures, with the middle of a smooth cutoff at 330 eV in the searches and then at 540 eV. HSE06, DD-PBE0 and HISS are single points at those structures, at 510 eV. DD-PBE0 has 1/ε∞ = 0.248 of exact exchange, by the film's calculated ε∞, and HISS is a double range-separated hybrid. An even number of electrons was relaxed without spin, and then tested for a lower magnetic state in r²SCAN, but not in the hybrids. \"HSE06, relaxed\" is no single point, but has each structure converged again in HSE06. At each charge DFT relaxed starting structures about the site. Where a first round of those gave a form of the wanted sort, with an even number of electrons, a learned potential proposed more. The lowest form of that sort was taken, which needn't be the lowest in the cell. Where hops were searched, it then settled, step by step, into any lower minimum that it reaches with its charge kept, either over less than 0.2 eV or, if that minimum is no hop away, by a way no higher than its lowest hop. The film wasn't annealed about it. At +1 it's the ion F⁻ at the chosen O's site, or within 2.5 Å of it. At −1, r²SCAN searched for a form that traps two further electrons on metals, of which one lies within 4.2 Å of that site or of the ion. Where there is none, or the level (+1/−1) lies over the conduction edge, it's a shallow donor as far as this search shows, and any such trap is at most metastable. Its starts had the ion at or beside its site, so that form and level are for an ion that has had no time to diffuse away. Parting into a neutral vacancy and a distant ion is often lower, and is estimated apart, where both were calculated. That adds the vacancy's formation energy to that of the added ion that is its cell's lowest in r²SCAN, with no interaction or barrier. Charge 0 wasn't searched, since all three traps of one electron that we tested gave it to the band in a larger cell. A hop moves the defect by over 1.5 Å, or changes which anions are bonded to each other. It keeps its charge all the way, and in r²SCAN has a barrier back of at least 0.15 eV. Ways on which the charge leaves for a band weren't aimed at, and don't count. A move of under 2.5 Å counts only if the ion both loses a metal and gains one. Changing places with an O was hardly searched. A hop may only cross the void that it's in, and leaving that can take several times as much, so the lowest doesn't show how mobile it is. Its hops were aimed at places between the film's atoms. Most leave its own site vacant, though an O may move in. Those by way of a second vacancy, which may be far lower, weren't searched. A hop's barrier is r²SCAN's highest saddle over the start, with no zero-point energy or correction for images. Where it has several, those within 0.1 eV of that one were tested too, and some lower ones, as where its prefactor is large. Its rate adds the waiting time over any of them that lengthens the wait by a quarter or more in some method. An untested one may still be the slowest. A rate is along that one way, and counts no time in any minimum but the start. A hop's end may fall further. A single hop may be undone, so these aren't the activation energies of diffusion. Climbing-image nudged elastic bands (NEBs) ran towards the likeliest neighbouring minima. A saddle was sought at each hump, and any that converged was relaxed down both sides, until saddles, or NEBs with no hump, joined the two ends, or a few rounds had run. The lowest hops found are given, with each sort of end in turn. Rates are from harmonic transition-state theory with quantum modes and no thermal expansion, times Skodje and Truhlar's tunnelling factor for a parabolic barrier. A prefactor is one saddle's rate divided by exp(−barrier/kT), so it includes the zero-point energy, which the barrier leaves out. Every method's rate has r²SCAN's prefactor, in which any other mode within 15 cm⁻¹ of zero counts as 15. The modes are the whole cell's, at the lower cutoff. Structures and charges are r²SCAN's. A way that was still unjoined after a few rounds of NEBs was dropped, unless those put it under every joined hop, in which case more were run. In, Ga and Zn count as bonded to O, F or N within 2.65, 2.35 and 2.5 Å, and to Cl within 0.35 more. Two anions are bonded within 2.1 Å, or 2.3 with Cl. A metal's count of O leaves out an added O₂. Its bond to O is broken or made if it passes that length by 0.15 Å on both sides.", "film's_making": "The film is modelled by 7 cubic, periodic and stoichiometric cells of 162 atoms, with no surface and no hydrogen of their own. A learned potential cooled each from a melt, at 10 K/ps from 1,900 to 700 K, at no pressure. 5 more of this film's cells were dropped for beginning to crystallise. r²SCAN relaxed the cells to zero pressure, though a cube keeps a shear stress of about 1 GPa, and aged them: it put a vacancy (neutral, and +2) or a proton at each O, or a hydride beside each metal atom, relaxed, undid that and relaxed again, and kept any form that was over 0.04 eV lower with no O–O or metal–metal bond. A wider search can still find lower ones. A sputtered or ALD film isn't made so, and its structure may differ.", "known_errors": "At 14 sites of seven such defects in two compositions, r²SCAN's search was repeated with about twice the starts and paths. Two, of F and Cl in an O's place, found lower starts and hadn't ended. Of the others' 14 lowest barriers, eight stayed within 0.05 eV, and six fell, by 3 to 23%, so a lower hop is often missed. Converged again in cells four times as large, in r²SCAN at the lower cutoff, 13 barriers moved by 0.06 eV (root mean square; 4% of their mean), and one of them by about 20%. Another, which moves 26 atoms, didn't converge there. At the same structures, 94 r²SCAN barriers, none of them O₂'s, differed in VASP by 0.05 eV (root mean square; 4% of their mean), and the oxide ion's by 9%. Against the RPA at the same structures, 131 barriers of F, Cl, N₂ and the oxide ion differed by 8% in r²SCAN, 4% in HSE06, 5% in DD-PBE0 and 14% in HISS (root mean squares, over their mean of 1.3 eV). These defects' prefactors weren't tested, and nor was the harmonic approximation.", "lab_check": "We know of no measured barrier or rate that is surely this defect's, so these values are unchecked.", "cell": {"atoms": "In36 Zn36 O90", "side_Å": 12.79, "film's_density_g/cm³": 6.32}, "site": "cell 5, site 105 (InZn2), an O that was chosen at random, apart from its cell's others", "charges": [{"charge": "+1", "start": {"it_is": "a fluoride ion", "its_anions": [{"atom": "F", "its_metals_(and_how_many_O_each_has)": "Zn at 2.01 Å (3 O), In at 2.12 Å (4 O), Zn at 2.22 Å (3 O)", "Bader_charge_e": -0.78}]}, "search": "18 relaxations at neighbouring places, 16 NEBs and 15 saddles, some of which may be the same", "hops": [{"hop": "F moves to another place", "its_move_Å": 3.91, "its_metals": {"kept": "none", "lost": "InZn2", "gained": "Zn3"}, "from_its_site_at_the_start_and_the_end_Å": [0.1, 4.0], "an_O_ends_within_1_Å_of_where_it_was": false, "saddles_on_the_way": 1, "film's_change": {"furthest_move": "F by 3.91 Å", "move_over_0.5_Å": "1 F, 7 O, 2 In and 1 Zn", "bonds_broken": "6 In–O and 2 Zn–O", "bonds_made": "4 In–O and 3 Zn–O"}, "saddle": {"its_unstable_mode_moves_most": "F", "its_anions": [{"atom": "F", "its_metals_(and_how_many_O_each_has)": "Zn at 2.10 Å (3 O), In at 2.10 Å (4 O)", "Bader_charge_e": -0.78}], "atoms_within_3.5_Å_of_the_moving_F_xyz": "F 0.00 0.00 0.00; Zn 1.96 -0.58 0.47; In -0.28 1.36 1.58; O -1.91 -0.12 1.68; O 2.27 0.25 -1.23; O -1.74 0.11 -1.99; O 1.67 0.60 2.01; Zn -1.40 1.94 -1.73; Zn -0.76 -1.44 -2.46; In -2.98 -0.21 -0.22; Zn -1.05 -1.67 2.45; O -0.34 -2.89 -1.29; Zn 1.58 -3.01 -0.77", "imaginary_wavenumber_cm⁻¹": 57}, "end": {"it_is": "a fluoride ion", "its_anions": [{"atom": "F", "its_metals_(and_how_many_O_each_has)": "Zn at 2.01 Å (3 O), Zn at 2.03 Å (3 O), Zn at 2.13 Å (4 O)", "Bader_charge_e": -0.79}]}, "end_over_the_start_eV": {"r²SCAN": 1.05, "HSE06": 1.1, "DD-PBE0": 1.1, "HISS": 1.31, "HSE06, relaxed": 1.09}, "barrier_eV": {"r²SCAN": 1.35, "HSE06": 1.35, "DD-PBE0": 1.36, "HISS": 1.55, "HSE06, relaxed": 1.35}, "barrier's_range_across_methods": {"eV": 0.21, "percent_of_their_mean": 15}, "zero-point_change_eV": -0.01, "rates": {"100 °C": {"prefactor_THz": 2.9, "log10_of_the_rate_per_second": {"r²SCAN": -5.7, "HSE06": -5.8, "DD-PBE0": -5.9, "HISS": -8.5, "HSE06, relaxed": -5.8}, "range_in_decades": 2.8}, "250 °C": {"prefactor_THz": 2.8, "log10_of_the_rate_per_second": {"r²SCAN": -0.5, "HSE06": -0.6, "DD-PBE0": -0.7, "HISS": -2.5, "HSE06, relaxed": -0.6}, "range_in_decades": 2.0}, "400 °C": {"prefactor_THz": 2.7, "log10_of_the_rate_per_second": {"r²SCAN": 2.4, "HSE06": 2.3, "DD-PBE0": 2.2, "HISS": 0.8, "HSE06, relaxed": 2.3}, "range_in_decades": 1.6}}}], "barriers_of_the_other_hops_that_were_found,_in_r²SCAN_at_the_lower_cutoff_eV": [1.54, 1.82, 1.92]}], "note_on_the_runs": "A run of rough relaxations has up to four, with the time of all and the steps of the longest.", "run_times": ["rough r²SCAN relaxations of a search, in our DFT code, 5 runs (162 atoms): 677 to 2,019 s each on 4 vCPUs (AMD EPYC, Intel Xeon).", "rough r²SCAN bands, with their saddles and descents, in our DFT code, 16 runs (162 atoms): 572 to 4,190 s each on 4 vCPUs (AMD EPYC, Intel Xeon).", "r²SCAN saddle search and single point, in our DFT code (162 atoms): 487 s on 8 vCPUs (Intel Xeon).", "single points in HSE06, DD-PBE0, HISS, with the search for lower states, in our DFT code, 2 runs (162 atoms): 43 to 44 s each on one H100.", "HSE06 saddle search and single point, in our DFT code (162 atoms): 34 s on one H100.", "r²SCAN relaxation and single point, in our DFT code (162 atoms): 493 s on 8 vCPUs (Intel Xeon).", "HSE06 relaxation and single point, in our DFT code (162 atoms): 27 s on one H100.", "the whole cell's rough r²SCAN force constants, by finite differences, in our DFT code, 2 runs (162 atoms): 191 to 220 s each on one H100."]}